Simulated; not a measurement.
{"material": "F-43m ScPdSb(110) on Pnma NdScO₃(100)", "family": "junctions of semiconductors and insulators", "design": {"substrate": "NdScO3", "film": "ScPdSb", "fit": 1}, "method": "One abrupt interface between two stoichiometric slabs in vacuum, at 0 K, with the film strained to the substrate. Indices are on the axes of each space group's standard setting. Each crystal was relaxed beforehand in r²SCAN+rVV10 in VASP. The learned potential PET-MAD ranked its faces and endings, and with D3 chose the arrangement, and but for magnetic metals and some other magnets set the film's thinning and inner displacements and each slab's far face, which DFT holds as they are. r²SCAN+rVV10 in our DFT code (PAW, 480 eV, dipole correction) relaxed up to 6 Å on each side of the interface, and the same atoms of each slab alone, for up to three pairs of endings. The values are those of the pair with the highest work of separation less the cost of its two cuts, which is the potential's less what the bare slabs gain in DFT. Band edges are those of the unstrained bulk crystals in HSE06, plus any spin–orbit shift from r²SCAN in VASP, lined up by the atoms' potentials in each slab's middle, and followed to the interface along any field there.", "check_against_measurements": {"summary": "The valence offsets were compared with published measurements on 103 pairs, whatever face was measured, and the conduction offsets on 40, many of them derived from measured gaps. They were 0.91 and 0.93 eV off (root mean square). Half of the valence offsets were within 0.38 eV, but 19 missed by over 1 eV, and the worst by 3.9 eV. Sorted afterwards, those with a face that is said to be made neutral by a partly filled plane, or with a warning of a field, did no better than predicting no change, and those with a gap of over 6 eV were about 1.2 eV off. The work and the dipole are unchecked. About a fifth of the library was added after this comparison: most of its magnets, ordered alloys and semimetals, every crystal of over 24 atoms, and those with Pr, Nd or a noble gas.", "properties": {"valence offset": {"bar": "missed, with a mean error in a change of 0.92 eV, against a bar of 0.35 and 1.76 for predicting no change", "least_change_taken_as_resolved": "0.95 eV"}, "conduction offset": {"bar": "missed, with a mean error in a change of 0.70 eV, against a bar of 0.35 and 1.42 for predicting no change", "least_change_taken_as_resolved": "0.95 eV"}}}, "known_limit": "Our DFT code often warns that a k-mesh, which is shifted off Γ, lacks the crystal's symmetry. For 107 bulk crystals with that warning, the HSE06 gaps were within 0.1 eV of VASP's. Its effect on the slabs is untested.", "warnings": ["The 4f electrons of Nd are held in the core, as for a trivalent atom, by pslibrary's PAW files with an added f projector that was set by agreement with VASP.", "In real NdScO₃, 4f levels can lie inside this gap, which may then be narrower by half an eV or more, and neither code has them.", "Nothing tests how far the two crystals would react in time, or whether this interface could be grown. Other faces, endings or oxygen contents can give very different values."], "substrate": {"formula": "NdScO3", "space_group": "Pnma", "lattice_lengths_A": [5.796, 8.004, 5.571], "face": "(100)", "cells_in_the_ending": 1, "outer_planes_before_relaxing": "O₂, NdO at 0.9 Å, Sc₂O at 1.2 Å, Nd at 1.5 Å", "on_the_relaxed_bare_face": "each element's outermost atom lies at a depth of 0.0 Å for O, 0.7 Å for Nd and 0.9 Å for Sc", "hse06_gap_eV": 6.12, "r2scan_rvv10_gap_without_spin_orbit_coupling_eV": 4.91, "spin_orbit_coupling_included": true, "bare_ionisation_energy_eV": 7.09, "bare_electron_affinity_eV": 0.97}, "film": {"formula": "ScPdSb", "space_group": "F-43m", "lattice_lengths_A": [6.328, 6.328, 6.328], "face": "(110)", "cells_in_the_ending": 1, "outer_planes_before_relaxing": "ScPdSb, ScPdSb at 2.2 Å", "on_the_relaxed_bare_face": "each element's outermost atom lies at a depth of 0.0 Å for Sb, 0.2 Å for Sc and 0.3 Å for Pd", "note": "The lattice lengths are the unstrained crystal's, and the bare levels the strained film's.", "hse06_gap_eV": 0.4, "r2scan_rvv10_gap_without_spin_orbit_coupling_eV": 0.33, "spin_orbit_coupling_included": true, "bare_ionisation_energy_eV": 4.03, "bare_electron_affinity_eV": 3.63}, "fit": "3 cells of ScPdSb(110) on 2 of NdScO₃(100), with [1-1-2] along [010], in 89.2 Å² and 230 atoms; the film is strained by +3.3% and +1.7% in the plane and −1.7% along its normal", "values": {"valence_offset_eV": 3.85, "conduction_offset_eV": -1.87, "work_of_separation_J_per_m2": 1.25, "shortest_distance_across_A": 1.95, "interface_dipole_eV": 0.8, "alignment": "straddling (type I), with the lower conduction edge in ScPdSb and the higher valence edge in ScPdSb"}, "standard_errors": {}, "definitions": {"valence_offset_eV": "The film's valence edge less the substrate's.", "conduction_offset_eV": "The film's conduction edge less the substrate's.", "work_of_separation_J_per_m2": "The energy to part the interface into two relaxed slabs, with the film still strained.", "shortest_distance_across_A": "The shortest distance between an atom of the substrate and one of the film.", "interface_dipole_eV": "How far joining raises the film's levels against the substrate's, from where a common vacuum level puts them."}, "search": ["the learned potential PET-MAD, with D3's dispersion, relaxed 32 placings, and has a work of separation of 1.38 J/m² for this one", "NdScO₃ ends, before relaxing and in one cell of its face, in O₂, NdO at 0.9 Å, Sc₂O at 1.2 Å, Nd at 1.5 Å", "ScPdSb ends, before relaxing and in one cell of its face, in ScPdSb, ScPdSb at 2.2 Å", "the potential has no spin, and was given La in place of Nd"], "other_endings": [], "bonding": "shortest distance across 1.95 Å (Sc–O, the film's atom first); contacts within 1.17 times their covalent radii and 0.7 Å of both atoms' shortest: Sc–O 3.4 per nm² at 1.95–2.08 Å, Pd–Nd 2.2 per nm² at 2.92–3.70 Å, Pd–Sc 2.2 per nm² at 3.17–3.29 Å, Sb–Nd 2.2 per nm² at 3.34–3.49 Å, Sb–Sc 3.4 per nm² at 3.43–3.55 Å", "structure": {"cell_A": [[0.0, 8.004, 0.0], [-11.143, 0.0, 0.0], [0.0, 0.0, 56.0]], "symbols": "O O Nd O Sc Sc O Nd O O O O Nd O Sc Sc O Nd O O O O Nd O Sc Sc O Nd O O O O Nd O Sc Sc O Nd O O O O Nd O Sc Sc O Nd O O O O Nd O Sc Sc O Nd O O O O Nd O Sc Sc O Nd O O O O Nd O Sc Sc O Nd O O O O Nd O Sc Sc O Nd O O O O Nd O Sc Sc O Nd O O O O Nd O Sc Sc O Nd O O O O Nd O Sc Sc O Nd O O O O Nd O Sc Sc O Nd O O O O Nd O Sc Sc O Nd O O Sc Pd Sb Sc Pd Sb Sc Pd Sb Sc Pd Sb Sc Pd Sb Sc Pd Sb Sc Pd Sb Sc Pd Sb Sc Pd Sb Sc Pd Sb Sc Pd Sb Sc Pd Sb Sc Pd Sb Sc Pd Sb Sc Pd Sb Sc Pd Sb Sc Pd Sb Sc Pd Sb Sc Pd Sb Sc Pd Sb Sc Pd Sb Sc Pd Sb Sc Pd Sb Sc Pd Sb Sc Pd Sb Sc Pd Sb Sc Pd Sb Sc Pd Sb Sc Pd Sb Sc Pd Sb", "substrate_atoms": 140, "positions_from_the_learned_potential_A": [[-1.95, 3.89, 7.46], [-1.95, 0.12, 7.46], [-2.71, 6.01, 8.14], [-5.09, 2.0, 8.07], [-5.74, 0.1, 8.4], [-5.74, 3.91, 8.4], [-0.36, 6.0, 8.42], [-2.82, 2.01, 8.53], [-3.96, 4.39, 9.53], [-3.96, 7.61, 9.53], [-1.1, 3.61, 10.14], [-1.1, 0.39, 10.14], [-5.48, 6.0, 10.93], [-3.35, 2.0, 11.04], [-2.82, 0.02, 11.25], [-2.82, 3.99, 11.25], [-2.25, 6.0, 11.38], [-0.08, 2.0, 11.59], [-4.47, 4.46, 12.44], [-4.47, 7.55, 12.44], [-1.69, 3.54, 13.03], [-1.69, 0.46, 13.03], [-2.87, 6.0, 13.86], [-4.96, 2.0, 13.96], [-5.57, 0.0, 14.19], [-5.57, 4.0, 14.19], [-0.61, 6.0, 14.42], [-2.7, 2.0, 14.52], [-3.89, 4.46, 15.34], [-3.89, 7.55, 15.34], [-1.1, 3.54, 15.93], [-1.1, 0.46, 15.93], [-5.49, 6.0, 16.76], [-3.39, 2.0, 16.85], [-2.79, 0.0, 17.09], [-2.79, 4.0, 17.09], [-2.18, 6.0, 17.32], [-0.08, 2.0, 17.41], [-4.47, 4.46, 18.24], [-4.47, 7.55, 18.24], [-1.69, 3.54, 18.83], [-1.69, 0.46, 18.83], [-2.87, 6.0, 19.66], [-4.96, 2.0, 19.75], [-5.57, 0.0, 19.98], [-5.57, 4.0, 19.98], [-0.61, 6.0, 20.22], [-2.7, 2.0, 20.31], [-3.89, 4.46, 21.14], [-3.89, 7.55, 21.14], [-1.09, 3.58, 21.74], [-1.09, 0.41, 21.74], [-5.57, 6.0, 22.56], [-3.27, 2.0, 22.74], [-2.8, 7.97, 22.87], [-2.77, 4.02, 22.9], [-2.18, 6.0, 23.11], [-0.11, 1.97, 23.17], [-4.44, 4.49, 24.07], [-4.55, 7.64, 23.91], [-1.61, 3.47, 24.65], [-1.55, 0.37, 24.7], [-2.75, 6.08, 25.53], [-5.12, 2.08, 25.49], [-5.52, 7.97, 25.7], [-5.48, 4.12, 25.77], [-0.35, 5.94, 25.76], [-2.86, 1.91, 26.12], [-3.66, 4.29, 26.81], [-3.76, 7.82, 26.46], [-7.52, 3.89, 7.46], [-7.52, 0.12, 7.46], [-8.28, 6.01, 8.14], [-10.66, 2.0, 8.07], [-0.17, 0.1, 8.4], [-0.17, 3.91, 8.4], [-5.93, 6.0, 8.42], [-8.39, 2.01, 8.53], [-9.53, 4.39, 9.53], [-9.53, 7.61, 9.53], [-6.67, 3.61, 10.14], [-6.67, 0.39, 10.14], [-11.05, 6.0, 10.93], [-8.92, 2.0, 11.04], [-8.4, 0.02, 11.25], [-8.4, 3.99, 11.25], [-7.83, 6.0, 11.38], [-5.65, 2.0, 11.59], [-10.04, 4.46, 12.44], [-10.04, 7.55, 12.44], [-7.26, 3.54, 13.03], [-7.26, 0.46, 13.03], [-8.44, 6.0, 13.86], [-10.54, 2.0, 13.96], [0.0, 0.0, 14.19], [0.0, 4.0, 14.19], [-6.18, 6.0, 14.42], [-8.27, 2.0, 14.52], [-9.46, 4.46, 15.34], [-9.46, 7.55, 15.34], [-6.67, 3.54, 15.93], [-6.67, 0.46, 15.93], [-11.06, 6.0, 16.76], [-8.96, 2.0, 16.85], [-8.36, 0.0, 17.09], [-8.36, 4.0, 17.09], [-7.75, 6.0, 17.32], [-5.66, 2.0, 17.41], [-10.04, 4.46, 18.24], [-10.04, 7.55, 18.24], [-7.26, 3.54, 18.83], [-7.26, 0.46, 18.83], [-8.44, 6.0, 19.66], [-10.54, 2.0, 19.75], [0.0, 0.0, 19.98], [0.0, 4.0, 19.98], [-6.18, 6.0, 20.22], [-8.27, 2.0, 20.31], [-9.46, 4.46, 21.14], [-9.46, 7.55, 21.14], [-6.68, 3.62, 21.75], [-6.69, 0.39, 21.73], [-11.04, 6.0, 22.61], [-8.92, 2.01, 22.68], [-8.35, 0.03, 22.92], [-8.37, 3.98, 22.89], [-7.94, 6.01, 23.17], [-5.62, 2.0, 23.16], [-10.1, 4.18, 24.05], [-9.99, 7.79, 24.23], [-7.25, 3.69, 24.72], [-7.24, 0.52, 24.62], [-8.42, 5.96, 25.54], [-11.06, 1.93, 26.65], [-11.12, 7.9, 25.91], [-11.13, 4.01, 25.76], [-6.17, 6.06, 26.08], [-8.18, 2.05, 26.24], [-9.34, 4.08, 26.73], [-8.71, 7.84, 27.07], [-0.13, 5.82, 48.26], [-10.32, 3.19, 48.29], [-1.95, 3.23, 48.54], [-0.08, 1.88, 46.26], [-10.28, 7.24, 46.2], [-9.34, 4.61, 46.23], [-0.07, 5.9, 44.03], [-10.28, 3.24, 44.03], [-1.91, 3.27, 44.03], [-0.07, 1.9, 41.83], [-10.28, 7.24, 41.83], [-9.34, 4.6, 41.83], [-0.07, 5.9, 39.63], [-10.28, 3.24, 39.64], [-1.91, 3.27, 39.63], [-0.07, 1.9, 37.44], [-10.28, 7.24, 37.44], [-9.34, 4.6, 37.44], [-0.07, 5.9, 35.24], [-10.28, 3.24, 35.24], [-1.91, 3.27, 35.24], [-0.06, 1.91, 33.04], [-10.28, 7.24, 33.06], [-9.34, 4.59, 33.01], [-0.14, 5.92, 30.92], [-10.26, 3.23, 30.79], [-1.88, 3.32, 30.9], [-0.17, 1.72, 28.7], [-10.28, 7.16, 28.85], [-9.25, 4.69, 28.8], [-3.84, 0.49, 48.26], [-2.89, 5.86, 48.29], [-5.66, 5.9, 48.54], [-3.79, 4.55, 46.26], [-2.85, 1.9, 46.2], [-1.91, 7.28, 46.23], [-3.79, 0.56, 44.03], [-2.85, 5.91, 44.03], [-5.63, 5.93, 44.03], [-3.79, 4.56, 41.83], [-2.85, 1.9, 41.83], [-1.91, 7.27, 41.83], [-3.79, 0.56, 39.63], [-2.85, 5.91, 39.64], [-5.63, 5.93, 39.63], [-3.79, 4.56, 37.44], [-2.85, 1.9, 37.44], [-1.91, 7.27, 37.44], [-3.79, 0.56, 35.24], [-2.85, 5.91, 35.24], [-5.63, 5.93, 35.24], [-3.79, 4.56, 33.06], [-2.85, 1.91, 33.05], [-1.91, 7.28, 33.08], [-3.84, 0.47, 30.96], [-2.87, 5.92, 30.89], [-5.64, 5.92, 30.81], [-3.84, 4.44, 28.75], [-2.91, 1.84, 28.99], [-1.87, 7.26, 28.66], [-7.56, 3.16, 48.26], [-6.61, 0.52, 48.29], [-9.38, 0.56, 48.54], [-7.5, 7.22, 46.26], [-6.57, 4.57, 46.2], [-5.62, 1.94, 46.23], [-7.5, 3.23, 44.03], [-6.57, 0.57, 44.03], [-9.34, 0.6, 44.03], [-7.5, 7.23, 41.83], [-6.57, 4.57, 41.83], [-5.63, 1.93, 41.83], [-7.5, 3.23, 39.63], [-6.57, 0.57, 39.64], [-9.34, 0.6, 39.63], [-7.5, 7.23, 37.44], [-6.57, 4.57, 37.44], [-5.63, 1.93, 37.44], [-7.5, 3.23, 35.24], [-6.57, 0.57, 35.24], [-9.34, 0.6, 35.24], [-7.5, 7.21, 33.08], [-6.56, 4.56, 33.03], [-5.62, 1.93, 33.07], [-7.45, 3.17, 30.86], [-6.57, 0.55, 30.91], [-9.32, 0.61, 30.89], [-7.56, 7.29, 28.69], [-6.6, 4.48, 28.69], [-5.69, 1.8, 28.63]], "relaxed_positions_A": [[-1.95, 3.89, 7.46], [-1.95, 0.12, 7.46], [-2.71, 6.01, 8.14], [-5.09, 2.0, 8.07], [-5.74, 0.1, 8.4], [-5.74, 3.91, 8.4], [-0.36, 6.0, 8.42], [-2.82, 2.01, 8.53], [-3.96, 4.39, 9.53], [-3.96, 7.61, 9.53], [-1.1, 3.61, 10.14], [-1.1, 0.39, 10.14], [-5.48, 6.0, 10.93], [-3.35, 2.0, 11.04], [-2.82, 0.02, 11.25], [-2.82, 3.99, 11.25], [-2.25, 6.0, 11.38], [-0.08, 2.0, 11.59], [-4.47, 4.46, 12.44], [-4.47, 7.55, 12.44], [-1.69, 3.54, 13.03], [-1.69, 0.46, 13.03], [-2.87, 6.0, 13.86], [-4.96, 2.0, 13.96], [-5.57, 0.0, 14.19], [-5.57, 4.0, 14.19], [-0.61, 6.0, 14.42], [-2.7, 2.0, 14.52], [-3.89, 4.46, 15.34], [-3.89, 7.55, 15.34], [-1.1, 3.54, 15.93], [-1.1, 0.46, 15.93], [-5.49, 6.0, 16.76], [-3.39, 2.0, 16.85], [-2.79, 0.0, 17.09], [-2.79, 4.0, 17.09], [-2.18, 6.0, 17.32], [-0.08, 2.0, 17.41], [-4.47, 4.46, 18.24], [-4.47, 7.55, 18.24], [-1.69, 3.54, 18.83], [-1.69, 0.46, 18.83], [-2.87, 6.0, 19.66], [-4.96, 2.0, 19.75], [-5.57, 0.0, 19.98], [-5.57, 4.0, 19.98], [-0.61, 6.0, 20.22], [-2.7, 2.0, 20.31], [-3.89, 4.46, 21.14], [-3.89, 7.55, 21.14], [-1.14, 3.51, 21.69], [-1.12, 0.47, 21.71], [-5.54, 5.99, 22.51], [-3.33, 2.01, 22.71], [-2.79, 7.98, 22.88], [-2.75, 4.02, 22.9], [-2.12, 6.01, 23.12], [-0.14, 2.01, 23.18], [-4.38, 4.58, 24.06], [-4.58, 7.62, 23.85], [-1.6, 3.44, 24.65], [-1.51, 0.4, 24.67], [-2.63, 6.02, 25.51], [-5.06, 2.07, 25.49], [-5.47, 7.92, 25.68], [-5.44, 4.13, 25.68], [-0.3, 5.93, 25.81], [-2.83, 1.9, 26.06], [-3.66, 4.3, 26.79], [-3.7, 7.78, 26.37], [-7.52, 3.89, 7.46], [-7.52, 0.12, 7.46], [-8.28, 6.01, 8.14], [-10.66, 2.0, 8.07], [-0.17, 0.1, 8.4], [-0.17, 3.91, 8.4], [-5.93, 6.0, 8.42], [-8.39, 2.01, 8.53], [-9.53, 4.39, 9.53], [-9.53, 7.61, 9.53], [-6.67, 3.61, 10.14], [-6.67, 0.39, 10.14], [-11.05, 6.0, 10.93], [-8.92, 2.0, 11.04], [-8.4, 0.02, 11.25], [-8.4, 3.99, 11.25], [-7.83, 6.0, 11.38], [-5.65, 2.0, 11.59], [-10.04, 4.46, 12.44], [-10.04, 7.55, 12.44], [-7.26, 3.54, 13.03], [-7.26, 0.46, 13.03], [-8.44, 6.0, 13.86], [-10.54, 2.0, 13.96], [0.0, 0.0, 14.19], [0.0, 4.0, 14.19], [-6.18, 6.0, 14.42], [-8.27, 2.0, 14.52], [-9.46, 4.46, 15.34], [-9.46, 7.55, 15.34], [-6.67, 3.54, 15.93], [-6.67, 0.46, 15.93], [-11.06, 6.0, 16.76], [-8.96, 2.0, 16.85], [-8.36, 0.0, 17.09], [-8.36, 4.0, 17.09], [-7.75, 6.0, 17.32], [-5.66, 2.0, 17.41], [-10.04, 4.46, 18.24], [-10.04, 7.55, 18.24], [-7.26, 3.54, 18.83], [-7.26, 0.46, 18.83], [-8.44, 6.0, 19.66], [-10.54, 2.0, 19.75], [0.0, 0.0, 19.98], [0.0, 4.0, 19.98], [-6.18, 6.0, 20.22], [-8.27, 2.0, 20.31], [-9.46, 4.46, 21.14], [-9.46, 7.55, 21.14], [-6.7, 3.54, 21.69], [-6.7, 0.44, 21.7], [-11.0, 6.02, 22.57], [-8.98, 1.99, 22.64], [-8.34, 0.04, 22.9], [-8.38, 3.95, 22.89], [-7.84, 6.01, 23.12], [-5.65, 1.99, 23.18], [-10.21, 4.25, 23.83], [-9.99, 7.7, 24.15], [-7.07, 3.59, 24.52], [-7.2, 0.54, 24.58], [-8.41, 5.95, 25.42], [-11.06, 1.9, 26.61], [-11.02, 7.9, 25.89], [-11.02, 3.98, 25.79], [-6.23, 6.03, 26.13], [-8.06, 2.0, 26.22], [-9.12, 3.93, 26.1], [-8.85, 7.77, 26.95], [-0.19, 5.82, 48.29], [-10.39, 3.19, 48.33], [-2.02, 3.23, 48.58], [-0.14, 1.88, 46.29], [-10.35, 7.23, 46.24], [-9.41, 4.61, 46.26], [-0.14, 5.9, 44.07], [-10.35, 3.24, 44.07], [-1.98, 3.26, 44.07], [-0.14, 1.89, 41.87], [-10.35, 7.24, 41.87], [-9.41, 4.6, 41.87], [-0.14, 5.9, 39.67], [-10.35, 3.24, 39.67], [-1.98, 3.26, 39.67], [-0.14, 1.89, 37.47], [-10.35, 7.24, 37.47], [-9.41, 4.6, 37.47], [-0.14, 5.9, 35.27], [-10.35, 3.24, 35.27], [-1.98, 3.26, 35.27], [-0.16, 1.86, 33.13], [-10.35, 7.25, 33.11], [-9.39, 4.61, 33.13], [-0.16, 5.91, 30.96], [-10.37, 3.21, 31.05], [-1.93, 3.32, 30.93], [-0.12, 1.89, 28.66], [-10.39, 7.25, 28.92], [-9.57, 4.57, 28.83], [-3.91, 0.49, 48.29], [-2.96, 5.85, 48.33], [-5.73, 5.9, 48.58], [-3.86, 4.54, 46.29], [-2.92, 1.9, 46.24], [-1.98, 7.28, 46.26], [-3.85, 0.56, 44.07], [-2.92, 5.9, 44.07], [-5.7, 5.93, 44.07], [-3.85, 4.56, 41.87], [-2.92, 1.9, 41.87], [-1.98, 7.27, 41.87], [-3.85, 0.56, 39.67], [-2.92, 5.9, 39.67], [-5.7, 5.93, 39.67], [-3.85, 4.56, 37.47], [-2.92, 1.9, 37.47], [-1.98, 7.27, 37.47], [-3.85, 0.56, 35.27], [-2.92, 5.9, 35.27], [-5.7, 5.93, 35.27], [-3.88, 4.55, 33.08], [-2.94, 1.9, 33.08], [-1.99, 7.28, 33.1], [-3.91, 0.46, 30.92], [-2.97, 5.89, 30.95], [-5.74, 5.9, 30.77], [-3.85, 4.45, 28.72], [-2.92, 1.86, 28.98], [-1.95, 7.26, 28.7], [-7.62, 3.15, 48.29], [-6.67, 0.52, 48.33], [-9.45, 0.56, 48.58], [-7.57, 7.21, 46.29], [-6.64, 4.57, 46.24], [-5.69, 1.94, 46.26], [-7.57, 3.23, 44.07], [-6.63, 0.57, 44.07], [-9.41, 0.6, 44.07], [-7.57, 7.23, 41.87], [-6.63, 4.57, 41.87], [-5.7, 1.93, 41.87], [-7.57, 3.23, 39.67], [-6.63, 0.57, 39.67], [-9.41, 0.6, 39.67], [-7.57, 7.23, 37.47], [-6.63, 4.57, 37.47], [-5.7, 1.93, 37.47], [-7.57, 3.23, 35.27], [-6.63, 0.57, 35.27], [-9.41, 0.6, 35.27], [-7.57, 7.21, 33.07], [-6.62, 4.57, 33.05], [-5.72, 1.92, 33.06], [-7.6, 3.21, 30.85], [-6.67, 0.52, 30.87], [-9.41, 0.64, 30.93], [-7.77, 7.18, 28.62], [-6.74, 4.41, 28.69], [-5.75, 1.78, 28.61]], "largest_force_eV_per_A": 0.046}, "run_times": ["structure search with the learned potential PET-MAD and D3 (230 atoms): 533 s on 16 vCPUs (AMD EPYC).", "r²SCAN+rVV10 potentials and edges of a bulk crystal in our DFT code, 2 runs (3 to 20 atoms): 8 to 10 s each on 16 vCPUs (AMD EPYC, Intel Xeon).", "HSE06 band edges of a bulk crystal in our DFT code (20 atoms): 75 s on 60 vCPUs (AMD EPYC).", "HSE06 band edges of a bulk crystal in our DFT code (3 atoms): 9 s on 16 vCPUs (AMD EPYC).", "r²SCAN+rVV10 relaxation of a slab in our DFT code, 3 runs (90 to 230 atoms): 122 to 2,682 s each on 16 vCPUs (AMD EPYC).", "r²SCAN+rVV10 single point of a slab in our DFT code, 3 runs (90 to 230 atoms): 87 to 747 s each on 16 vCPUs (AMD EPYC)."]}